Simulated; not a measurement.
{"series": "Diffusion of As in place of Si, with one Si vacancy, along interfaces of NiSi2 (fluorite)", "what_changes": "the liner or cap", "about": "These values are gathered from the members' own records, and the series may have further members that aren't given here. A pair of members is compared in the methods that have both. The methods disagree on it if two put it in opposite orders, each by more than any stated margin, and it's otherwise too close to tell if one is within that margin. Signs are counted likewise. A percentage is null where the mean size is within the margin. Agreement between methods doesn't show that they're right.", "quantities": [{"quantity": "migration barrier in the easiest direction, in eV", "methods_and_checks": ["r²SCAN forms and saddles in the DFT code, from a learned potential's search, with the other methods as single points on those structures, scaled to their own lattices. They're at 0 K, with one defect in a small periodic cell. Each migration barrier counts from the lowest state in its own cell, so an interface that binds the mover can have a higher one than the crystal and still carry more. A migration barrier leaves out the cost of forming the defect. Antisites weren't sought beside a guest, while one of the host's own defects stands for any small group that was found with that atom less or more. Guests weren't tried inside the liner or cap. This sort missed its lab check, of activation energies along wires' interfaces. Differences between liners or caps were off by 0.39 eV, or 128% of their measured size. Real liners and caps are often amorphous, and ours are crystals. "], "members": [{"member": "coincidence interface of Si-terminated NiSi2(111) with O-terminated α-quartz SiO2(0001)", "note": "At the interface a lone Si vacancy's lowest form has antisites in r²SCAN. Those weren't sought systematically beside the guest, so the pair may be only metastable, and its values don't compare with that vacancy's. The clean interface already has Ni on a site of the crystal's Si (4.9 Å from the plane). Sites here are named by their atoms in the clean cell. So a guest or vacancy in such an atom's place is really on the other sublattice, and its binding includes that antisite's removal, while the other element in its place restores the crystal's order.", "r²SCAN": 2.4, "PBEsol": 2.15, "RPBE": 1.98}, {"member": "coincidence interface of Si-terminated NiSi2(111) with Ti-terminated TiN(111)", "r²SCAN": 2.25, "PBEsol": 2.03, "RPBE": 1.89}], "agreement": {"margin": 0.05, "all methods": {"on_each_member's_sign": {"agree": 2, "disagree": 0}, "on_each_pair's_order": {"agree": 1, "disagree": 0}}, "PBEsol against r²SCAN": {"on_each_member's_sign": {"agree": 2, "disagree": 0}, "on_each_pair's_order": {"agree": 1, "disagree": 0}, "mean_difference": -0.235, "mean_absolute_difference_as_percent_of_the_mean_size": 10.1, "mean_absolute_difference_in_changes_between_members_as_percent_of_their_mean_size": 20.0}, "RPBE against r²SCAN": {"on_each_member's_sign": {"agree": 2, "disagree": 0}, "on_each_pair's_order": {"agree": 1, "disagree": 0}, "mean_difference": -0.39, "mean_absolute_difference_as_percent_of_the_mean_size": 16.8, "mean_absolute_difference_in_changes_between_members_as_percent_of_their_mean_size": 40.0}}}, {"quantity": "segregation energy of the lowest state, in eV (negative where it's bound)", "methods_and_checks": ["r²SCAN forms and saddles in the DFT code, from a learned potential's search, with the other methods as single points on those structures, scaled to their own lattices. They're at 0 K, with one defect in a small periodic cell. Each migration barrier counts from the lowest state in its own cell, so an interface that binds the mover can have a higher one than the crystal and still carry more. A migration barrier leaves out the cost of forming the defect. Antisites weren't sought beside a guest, while one of the host's own defects stands for any small group that was found with that atom less or more. Guests weren't tried inside the liner or cap. This sort missed its lab check, of activation energies along wires' interfaces. Differences between liners or caps were off by 0.39 eV, or 128% of their measured size. Real liners and caps are often amorphous, and ours are crystals. "], "members": [{"member": "coincidence interface of Si-terminated NiSi2(111) with O-terminated α-quartz SiO2(0001)", "note": "At the interface a lone Si vacancy's lowest form has antisites in r²SCAN. Those weren't sought systematically beside the guest, so the pair may be only metastable, and its values don't compare with that vacancy's. The clean interface already has Ni on a site of the crystal's Si (4.9 Å from the plane). Sites here are named by their atoms in the clean cell. So a guest or vacancy in such an atom's place is really on the other sublattice, and its binding includes that antisite's removal, while the other element in its place restores the crystal's order.", "r²SCAN": -0.41, "PBEsol": -0.45, "RPBE": -0.53}, {"member": "coincidence interface of Si-terminated NiSi2(111) with Ti-terminated TiN(111)", "r²SCAN": -0.48, "PBEsol": -0.51, "RPBE": -0.58}], "agreement": {"margin": 0.05, "all methods": {"on_each_member's_sign": {"agree": 2, "disagree": 0}, "on_each_pair's_order": {"agree": 0, "disagree": 0, "too_close_to_tell": 1}}, "PBEsol against r²SCAN": {"on_each_member's_sign": {"agree": 2, "disagree": 0}, "on_each_pair's_order": {"agree": 1, "disagree": 0}, "mean_difference": -0.035, "mean_absolute_difference_as_percent_of_the_mean_size": 7.9, "mean_absolute_difference_in_changes_between_members_as_percent_of_their_mean_size": 14.3}, "RPBE against r²SCAN": {"on_each_member's_sign": {"agree": 2, "disagree": 0}, "on_each_pair's_order": {"agree": 0, "disagree": 0, "too_close_to_tell": 1}, "mean_difference": -0.11, "mean_absolute_difference_as_percent_of_the_mean_size": 24.7, "mean_absolute_difference_in_changes_between_members_as_percent_of_their_mean_size": 28.6}}}, {"quantity": "migration barrier in the easiest direction less the perfect crystal's, in eV", "methods_and_checks": ["r²SCAN forms and saddles in the DFT code, from a learned potential's search, with the other methods as single points on those structures, scaled to their own lattices. They're at 0 K, with one defect in a small periodic cell. Each migration barrier counts from the lowest state in its own cell, so an interface that binds the mover can have a higher one than the crystal and still carry more. A migration barrier leaves out the cost of forming the defect. Antisites weren't sought beside a guest, while one of the host's own defects stands for any small group that was found with that atom less or more. Guests weren't tried inside the liner or cap. This sort missed its lab check, of activation energies along wires' interfaces. Differences between liners or caps were off by 0.39 eV, or 128% of their measured size. Real liners and caps are often amorphous, and ours are crystals. "], "members": [{"member": "coincidence interface of Si-terminated NiSi2(111) with O-terminated α-quartz SiO2(0001)", "note": "At the interface a lone Si vacancy's lowest form has antisites in r²SCAN. Those weren't sought systematically beside the guest, so the pair may be only metastable, and its values don't compare with that vacancy's. The clean interface already has Ni on a site of the crystal's Si (4.9 Å from the plane). Sites here are named by their atoms in the clean cell. So a guest or vacancy in such an atom's place is really on the other sublattice, and its binding includes that antisite's removal, while the other element in its place restores the crystal's order.", "r²SCAN": 0.92, "PBEsol": 0.81, "RPBE": 0.69}, {"member": "coincidence interface of Si-terminated NiSi2(111) with Ti-terminated TiN(111)", "r²SCAN": 0.76, "PBEsol": 0.69, "RPBE": 0.6}], "agreement": {"margin": 0.05, "all methods": {"on_each_member's_sign": {"agree": 2, "disagree": 0}, "on_each_pair's_order": {"agree": 1, "disagree": 0}}, "PBEsol against r²SCAN": {"on_each_member's_sign": {"agree": 2, "disagree": 0}, "on_each_pair's_order": {"agree": 1, "disagree": 0}, "mean_difference": -0.09, "mean_absolute_difference_as_percent_of_the_mean_size": 10.7, "mean_absolute_difference_in_changes_between_members_as_percent_of_their_mean_size": 25.0}, "RPBE against r²SCAN": {"on_each_member's_sign": {"agree": 2, "disagree": 0}, "on_each_pair's_order": {"agree": 1, "disagree": 0}, "mean_difference": -0.195, "mean_absolute_difference_as_percent_of_the_mean_size": 23.2, "mean_absolute_difference_in_changes_between_members_as_percent_of_their_mean_size": 43.8}}}, {"quantity": "activation energy of that mover's dilute flux in the easiest direction less the perfect crystal's, in eV (with the segregation energy counted)", "methods_and_checks": ["r²SCAN forms and saddles in the DFT code, from a learned potential's search, with the other methods as single points on those structures, scaled to their own lattices. They're at 0 K, with one defect in a small periodic cell. Each migration barrier counts from the lowest state in its own cell, so an interface that binds the mover can have a higher one than the crystal and still carry more. A migration barrier leaves out the cost of forming the defect. Antisites weren't sought beside a guest, while one of the host's own defects stands for any small group that was found with that atom less or more. Guests weren't tried inside the liner or cap. This sort missed its lab check, of activation energies along wires' interfaces. Differences between liners or caps were off by 0.39 eV, or 128% of their measured size. Real liners and caps are often amorphous, and ours are crystals. "], "members": [{"member": "coincidence interface of Si-terminated NiSi2(111) with O-terminated α-quartz SiO2(0001)", "note": "At the interface a lone Si vacancy's lowest form has antisites in r²SCAN. Those weren't sought systematically beside the guest, so the pair may be only metastable, and its values don't compare with that vacancy's. The clean interface already has Ni on a site of the crystal's Si (4.9 Å from the plane). Sites here are named by their atoms in the clean cell. So a guest or vacancy in such an atom's place is really on the other sublattice, and its binding includes that antisite's removal, while the other element in its place restores the crystal's order.", "r²SCAN": 0.51, "PBEsol": 0.37, "RPBE": 0.15}, {"member": "coincidence interface of Si-terminated NiSi2(111) with Ti-terminated TiN(111)", "r²SCAN": 0.29, "PBEsol": 0.18, "RPBE": 0.03}], "agreement": {"margin": 0.05, "all methods": {"on_each_member's_sign": {"agree": 1, "disagree": 0, "too_close_to_tell": 1}, "on_each_pair's_order": {"agree": 1, "disagree": 0}}, "PBEsol against r²SCAN": {"on_each_member's_sign": {"agree": 2, "disagree": 0}, "on_each_pair's_order": {"agree": 1, "disagree": 0}, "mean_difference": -0.125, "mean_absolute_difference_as_percent_of_the_mean_size": 31.2, "mean_absolute_difference_in_changes_between_members_as_percent_of_their_mean_size": 13.6}, "RPBE against r²SCAN": {"on_each_member's_sign": {"agree": 1, "disagree": 0, "too_close_to_tell": 1}, "on_each_pair's_order": {"agree": 1, "disagree": 0}, "mean_difference": -0.31, "mean_absolute_difference_as_percent_of_the_mean_size": 77.5, "mean_absolute_difference_in_changes_between_members_as_percent_of_their_mean_size": 45.5}}}]}